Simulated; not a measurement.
{"formula": "BaAg8In4", "space_group": "I4/mmm", "property": "Bader charges", "method": {"name": "r²SCAN, with Bader's analysis of the density", "program": "our DFT code", "known_error": "In our tests on over 100 crystals, our DFT code's and VASP's mean charges of an element differed by 0.01 e in the median, and by about 0.3 e at most, in perchlorates, where our DFT code's match a calculation with all the electrons."}, "notes": ["Sites are numbered by element in the order of the structure's list, and are given only where an element's atoms differ by 0.05 e or more.", "A Bader charge is not an oxidation state: in a salt it's usually smaller, and in an alloy it also counts how the atoms share the space.", "Our own script averages the atoms' charges, and gives any maximum of the density on a bond between two like atoms of a non-metal or metalloid to those atoms.", "Electrons between the atoms, as in an electride, count as an atom's unless the density has a maximum there."], "structure": {"cell": {"a": 9.839, "c": 5.771}, "sites": [["Ba", "2a", 0, 0, 0], ["Ag", "8i", 0.3546, 0, 0], ["Ag", "8j", 0.2749, 0.5, 0], ["In", "8f", 0.25, 0.25, 0.25]], "relaxed_in": "r²SCAN", "starting_structure": "a guess, made by putting other elements into a known structure and scaling its cell"}, "values": {"mean_charges_e": {"Ba": 1.25, "Ag": -0.23, "In": 0.15}, "charges_of_unlike_sites_e": {"Ag1": -0.16, "Ag2": -0.3}, "mean_basin_volumes_Å3": {"Ba": 26.2, "Ag": 21.3, "In": 20.6}}, "ground_state": {"method": "r²SCAN", "program": "our DFT code", "energy_above_hull_meV_per_atom": 93, "magnetic_order": "none"}, "run_times": {"this_property": ["Our DFT code, r²SCAN single point with Bader charges (13 atoms, 320 k-points): 77 s on 4 vCPUs (Intel Xeon)."]}}